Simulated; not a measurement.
{"material": "Fd-3m TiW(110) [bcc (110)] on R-3m Ba₃V₂O₈(01-12)", "family": "metals on semiconductors and insulators", "design": {"substrate": "Ba3V2O8", "film": "TiW", "fit": 1}, "method": "One abrupt interface between two stoichiometric slabs in vacuum, at 0 K, with the film strained to the substrate. Indices are on the axes of each space group's standard setting. Each crystal was relaxed beforehand in r²SCAN+rVV10 in VASP. The learned potential PET-MAD ranked its faces and endings, and with D3 chose the arrangement, and but for magnetic metals and some other magnets set the film's thinning and inner displacements and each slab's far face, which DFT holds as they are. r²SCAN+rVV10 in our DFT code (PAW, 480 eV, dipole correction) relaxed up to 6 Å on each side of the interface, and the same atoms of each slab alone, for up to three pairs of endings. The values are those of the pair with the highest work of separation less the cost of its two cuts, which is the potential's less what the bare slabs gain in DFT. Band edges are those of the unstrained bulk crystals in HSE06, plus any spin–orbit shift from r²SCAN in VASP, lined up by the atoms' potentials in each slab's middle, and followed to the interface along any field there.", "check_against_measurements": {"summary": "The barriers were compared with published measurements on 249 pairs, whatever face was measured and with a pair's two barriers related by its measured gap, and were 0.45 eV off for electrons and 0.53 for holes (root mean square), with the largest misses on wide gaps. Their differences between two substrates under one metal beat predicting none, though for electrons only narrowly without the gaps of over 5 eV, but those between two metals on one substrate didn't: they were 0.44 eV off against 0.38, though 70% of those measured at 0.2 eV or more had the right sign. The works were compared with those of 62 pairs, mostly from liquid drops on ceramics or glass and then raised by 28% (the median by which the solid metals' calculated surface energies exceed their liquids' measured surface tensions), and were 0.76 J/m² too high on average, most of all on nitrides, SiC and diamond, and their differences were worse than predicting none (1.04 against 0.54 J/m²). The dipole is unchecked. Where two metals' barriers were calculated to differ by 0.65 eV or more, the measured difference was typically a third of that, so a ranking of metals is the calculation's, and may not hold in real contacts. The 25 electron barriers that were calculated at 0.6 eV or less, with 1.5 eV or more for holes, were 0.5 eV too low on average. About a fifth of the library was added after this comparison: most of its magnets, ordered alloys and semimetals, every crystal of over 24 atoms, and those with Pr, Nd or a noble gas. Eleven electron barriers with those metals, seven of them Cr's, were then 0.77 eV off, or 0.43 without Cr on BN, which was 2.2 eV too low. Three more were stopped unfinished.", "properties": {"electron barrier": {"bar": "missed, with an error in a change of substrate of 0.63 eV, against a bar of 0.40 and 1.31 for predicting no change", "least_change_taken_as_resolved": "0.65 eV"}, "hole barrier": {"bar": "missed, with an error in a change of substrate of 0.80 eV, against a bar of 0.40 and 1.71 for predicting no change", "least_change_taken_as_resolved": "0.8 eV"}}, "failed": {"a barrier's change between two metals on one substrate": "an error of 0.44 eV, against a bar of 0.40 and 0.38 for predicting no change", "work of separation": "an error in a change of 1.04 J/m², against a bar of 0.45 and 0.54 for predicting no change"}}, "known_limit": "Against measurements of liquid metals on crystals with a gap, this method's works of separation did worse than predicting no change. They are those of ideal, clean faces, and can be many times the measured ones, above all on diamond, SiC and nitrides. Our DFT code often warns that a k-mesh, which is shifted off Γ, lacks the crystal's symmetry. For 107 bulk crystals with that warning, the HSE06 gaps were within 0.1 eV of VASP's. Its effect on the slabs is untested.", "warnings": ["TiW is a small ordered cell, which stands for a crystal whose mixed atoms are usually disordered.", "Nothing tests how far the two crystals would react in time, or whether this interface could be grown. Other faces, endings or oxygen contents can give very different values."], "caution": "Some of these results are doubtful; see the notes after them.", "substrate": {"formula": "Ba3V2O8", "space_group": "R-3m", "lattice_lengths_A": [5.751, 5.751, 21.286], "face": "(01-12)", "cells_in_the_ending": 1, "outer_planes_before_relaxing": "BaO, O at 0.5 Å, V at 1.2 Å, BaO₄ at 2.1 Å", "on_the_relaxed_bare_face": "each element's outermost atom lies at a depth of 0.0 Å for O, 0.6 Å for Ba and 1.3 Å for V", "hse06_gap_eV": 5.34, "r2scan_rvv10_gap_without_spin_orbit_coupling_eV": 4.16, "spin_orbit_coupling_included": true, "bare_ionisation_energy_eV": 6.83, "bare_electron_affinity_eV": 1.49}, "film": {"formula": "TiW", "space_group": "Fd-3m", "lattice_lengths_A": [6.341, 6.341, 6.341], "face": "(110)", "cells_in_the_ending": 1, "outer_planes_before_relaxing": "Ti₂W₂, Ti₂W₂ at 2.2 Å", "on_the_relaxed_bare_face": "each element's outermost atom lies at a depth of 0.0 Å for Ti and 0.2 Å for W", "note": "The lattice lengths are the unstrained crystal's, and the bare levels the strained film's.", "bare_work_function_eV": 4.57}, "fit": "3 cells of TiW(110) on 2 of Ba₃V₂O₈(01-12), with [1-1-2] along [01-1-1], in 90.1 Å² and 176 atoms; the film is strained by +4.7% and +0.9% in the plane and −3.0% along its normal", "values": {"electron_barrier_eV": 0.58, "hole_barrier_eV": 4.77, "work_of_separation_J_per_m2": 1.48, "shortest_distance_across_A": 1.89, "interface_dipole_eV": 2.5}, "standard_errors": {}, "definitions": {"electron_barrier_eV": "The substrate's conduction edge less the Fermi level.", "hole_barrier_eV": "The Fermi level less the substrate's valence edge.", "work_of_separation_J_per_m2": "The energy to part the interface into two relaxed slabs, with the film still strained.", "shortest_distance_across_A": "The shortest distance between an atom of the substrate and one of the film.", "interface_dipole_eV": "How far joining raises the film's levels against the substrate's, from where a common vacuum level puts them."}, "search": ["the learned potential PET-MAD, with D3's dispersion, relaxed 32 placings, and has a work of separation of 1.66 J/m² for this one", "Ba₃V₂O₈ ends, before relaxing and in one cell of its face, in BaO, O at 0.5 Å, V at 1.2 Å, BaO₄ at 2.1 Å", "TiW ends, before relaxing and in one cell of its face, in Ti₂W₂, Ti₂W₂ at 2.2 Å", "TiW's indices are on its ordered cell's axes, and its (110) is the (110) face of its parent bcc"], "other_endings": [], "bonding": "shortest distance across 1.89 Å (Ti–O, the film's atom first); contacts within 1.17 times their covalent radii and 0.7 Å of both atoms' shortest: Ti–O 5.5 per nm² at 1.89–1.96 Å, W–O 2.2 per nm² at 2.06–2.22 Å, W–V 1.1 per nm² at 2.61 Å, W–Ba 1.1 per nm² at 2.99 Å, Ti–Ba 1.1 per nm² at 3.06 Å", "structure": {"cell_A": [[0.0, 7.834, 0.0], [-11.502, 0.0, 0.0], [0.0, 0.0, 44.8]], "symbols": "O Ba O V O O Ba O O V O Ba O O Ba O V O O Ba O O V O Ba O O Ba O V O O Ba O O V O Ba O O Ba O V O O Ba O O V O Ba O O Ba O V O O Ba O O V O Ba O O Ba O V O O Ba O O V O Ba O O Ba O V O O Ba O O V O Ba O O Ba O V O O Ba O O V O Ba O Ti Ti W W Ti Ti W W Ti Ti W W Ti Ti W W Ti Ti W W Ti Ti W W Ti Ti W W Ti Ti W W Ti Ti W W Ti Ti W W Ti Ti W W Ti Ti W W Ti Ti W W Ti Ti W W Ti Ti W W Ti Ti W W Ti Ti W W Ti Ti W W", "substrate_atoms": 104, "positions_from_the_learned_potential_A": [[-5.76, 6.18, 6.95], [-2.88, 5.49, 7.51], [-5.78, 1.03, 7.75], [-5.76, 7.28, 8.24], [-4.29, 3.85, 9.05], [-1.46, 3.85, 9.05], [-2.87, 1.53, 9.28], [-1.45, 7.01, 9.21], [-4.3, 7.02, 9.18], [-5.75, 3.64, 9.92], [-11.5, 2.11, 10.68], [-2.87, 5.39, 11.03], [-5.75, 4.82, 11.17], [-2.88, 0.28, 11.6], [-5.75, 7.56, 11.76], [-2.87, 3.01, 12.1], [-2.88, 1.48, 12.82], [-1.48, 5.93, 13.52], [-4.27, 5.93, 13.52], [-5.75, 3.61, 13.66], [-4.27, 1.3, 13.8], [-1.48, 1.3, 13.8], [-2.88, 5.74, 14.5], [-2.88, 4.2, 15.22], [-0.0, 7.49, 15.51], [-2.88, 6.95, 15.71], [-5.75, 2.38, 16.12], [-2.88, 1.84, 16.32], [-5.75, 5.14, 16.61], [-5.75, 3.59, 17.34], [-4.35, 0.2, 18.03], [-1.4, 0.2, 18.03], [-2.88, 5.72, 18.17], [-1.4, 3.41, 18.31], [-4.35, 3.41, 18.31], [-5.75, 0.02, 19.01], [-0.03, 6.3, 19.7], [-2.87, 1.72, 20.02], [-5.79, 1.21, 20.27], [-2.91, 4.5, 20.61], [-5.71, 3.96, 20.67], [-2.9, 7.25, 21.32], [-2.91, 5.64, 21.89], [-1.48, 2.33, 22.55], [-4.23, 2.0, 22.81], [-5.8, 7.63, 22.62], [-4.37, 5.37, 22.74], [-1.45, 5.41, 22.75], [-2.75, 2.08, 23.67], [-2.22, 0.69, 24.6], [-11.4, 3.89, 24.25], [-2.86, 3.4, 24.8], [-0.01, 6.18, 6.95], [-8.63, 5.49, 7.51], [-0.03, 1.03, 7.75], [-0.01, 7.28, 8.24], [-10.04, 3.85, 9.05], [-7.21, 3.85, 9.05], [-8.62, 1.53, 9.28], [-7.2, 7.01, 9.21], [-10.05, 7.02, 9.18], [-11.5, 3.64, 9.92], [-5.75, 2.11, 10.68], [-8.62, 5.39, 11.03], [-0.0, 4.82, 11.17], [-8.63, 0.28, 11.6], [-11.5, 7.56, 11.76], [-8.62, 3.01, 12.1], [-8.63, 1.48, 12.82], [-7.23, 5.93, 13.52], [-10.03, 5.93, 13.52], [0.0, 3.61, 13.66], [-10.03, 1.3, 13.8], [-7.23, 1.3, 13.8], [-8.63, 5.74, 14.5], [-8.63, 4.2, 15.22], [-5.75, 7.49, 15.51], [-8.63, 6.95, 15.71], [0.0, 2.38, 16.12], [-8.63, 1.84, 16.32], [-11.5, 5.14, 16.61], [0.0, 3.59, 17.34], [-10.1, 0.2, 18.03], [-7.15, 0.2, 18.03], [-8.63, 5.72, 18.17], [-7.15, 3.41, 18.31], [-10.1, 3.41, 18.31], [0.0, 0.02, 19.01], [-5.72, 6.31, 19.73], [-8.62, 1.68, 19.93], [-11.45, 1.18, 20.3], [-8.69, 4.34, 20.66], [-0.07, 3.98, 20.67], [-8.53, 7.12, 21.08], [-8.64, 5.6, 21.83], [-7.48, 1.61, 23.43], [-10.34, 1.22, 24.68], [-0.19, 7.68, 22.75], [-10.11, 5.51, 22.71], [-7.19, 5.35, 22.7], [-8.63, 1.82, 24.7], [-8.06, 6.87, 25.85], [-5.83, 3.73, 24.2], [-8.72, 3.58, 24.95], [-10.62, 4.83, 37.85], [-2.02, 4.77, 37.85], [-3.92, 2.2, 37.7], [-1.06, 2.17, 37.69], [-2.98, 3.49, 35.65], [-2.0, 0.89, 35.65], [-0.1, 3.49, 35.7], [-1.05, 6.11, 35.7], [-10.64, 4.8, 33.48], [-2.01, 4.8, 33.48], [-3.94, 2.19, 33.48], [-1.05, 2.19, 33.48], [-2.98, 3.49, 31.28], [-2.01, 0.9, 31.27], [-0.12, 3.47, 31.33], [-1.04, 6.12, 31.32], [-10.61, 4.82, 29.17], [-1.98, 4.8, 29.12], [-3.92, 2.16, 29.08], [-1.06, 2.17, 29.1], [-2.9, 3.56, 26.72], [-2.14, 0.73, 26.55], [-11.5, 3.54, 27.25], [-1.02, 6.11, 27.09], [-2.95, 7.44, 37.85], [-5.86, 7.38, 37.85], [-7.75, 4.81, 37.7], [-4.89, 4.78, 37.69], [-6.82, 6.1, 35.65], [-5.84, 3.5, 35.65], [-3.93, 6.1, 35.7], [-4.88, 0.88, 35.7], [-2.97, 7.41, 33.48], [-5.85, 7.42, 33.48], [-7.77, 4.8, 33.48], [-4.88, 4.81, 33.48], [-6.81, 6.11, 31.31], [-5.84, 3.51, 31.32], [-3.92, 6.11, 31.33], [-4.87, 0.9, 31.32], [-2.95, 7.42, 29.11], [-5.84, 7.42, 29.15], [-7.76, 4.82, 29.11], [-4.85, 4.82, 29.16], [-6.68, 6.13, 26.93], [-5.88, 3.37, 27.27], [-3.87, 6.12, 27.12], [-4.93, 0.77, 27.11], [-6.79, 2.21, 37.85], [-9.69, 2.16, 37.85], [-0.08, 7.42, 37.7], [-8.72, 7.39, 37.69], [-10.65, 0.88, 35.65], [-9.67, 6.11, 35.65], [-7.77, 0.88, 35.7], [-8.72, 3.49, 35.7], [-6.81, 2.19, 33.48], [-9.68, 2.19, 33.48], [-0.1, 7.41, 33.48], [-8.72, 7.42, 33.48], [-10.67, 0.86, 31.29], [-9.67, 6.1, 31.31], [-7.79, 0.88, 31.32], [-8.71, 3.5, 31.32], [-6.85, 2.17, 29.21], [-9.7, 2.16, 29.13], [-0.09, 7.42, 29.08], [-8.75, 7.4, 29.14], [-10.66, 0.96, 26.63], [-9.54, 6.19, 26.88], [-7.8, 0.91, 26.96], [-8.69, 3.46, 26.97]], "relaxed_positions_A": [[-5.76, 6.18, 6.95], [-2.88, 5.49, 7.51], [-5.78, 1.03, 7.75], [-5.76, 7.28, 8.24], [-4.29, 3.85, 9.05], [-1.46, 3.85, 9.05], [-2.87, 1.53, 9.28], [-1.45, 7.01, 9.21], [-4.3, 7.02, 9.18], [-5.75, 3.64, 9.92], [-11.5, 2.11, 10.68], [-2.87, 5.39, 11.03], [-5.75, 4.82, 11.17], [-2.88, 0.28, 11.6], [-5.75, 7.56, 11.76], [-2.87, 3.01, 12.1], [-2.88, 1.48, 12.82], [-1.48, 5.93, 13.52], [-4.27, 5.93, 13.52], [-5.75, 3.61, 13.66], [-4.27, 1.3, 13.8], [-1.48, 1.3, 13.8], [-2.88, 5.74, 14.5], [-2.88, 4.2, 15.22], [0.0, 7.49, 15.51], [-2.88, 6.95, 15.71], [-5.75, 2.38, 16.12], [-2.88, 1.84, 16.32], [-5.75, 5.14, 16.61], [-5.75, 3.59, 17.34], [-4.35, 0.2, 18.03], [-1.4, 0.2, 18.03], [-2.88, 5.72, 18.17], [-1.4, 3.41, 18.31], [-4.35, 3.41, 18.31], [-5.75, 0.02, 19.01], [-0.04, 6.28, 19.63], [-2.89, 1.73, 20.13], [-5.79, 1.19, 20.29], [-2.92, 4.48, 20.58], [-5.73, 3.96, 20.72], [-2.9, 7.23, 21.25], [-2.92, 5.63, 21.86], [-1.48, 2.36, 22.52], [-4.24, 2.05, 22.76], [-5.79, 7.67, 22.79], [-4.38, 5.37, 22.7], [-1.47, 5.41, 22.72], [-2.77, 2.15, 23.68], [-2.21, 0.74, 24.57], [-11.41, 3.91, 24.28], [-2.88, 3.5, 24.76], [-0.01, 6.18, 6.95], [-8.63, 5.49, 7.51], [-0.03, 1.03, 7.75], [-0.01, 7.28, 8.24], [-10.04, 3.85, 9.05], [-7.21, 3.85, 9.05], [-8.62, 1.53, 9.28], [-7.2, 7.01, 9.21], [-10.05, 7.02, 9.18], [-11.5, 3.64, 9.92], [-5.75, 2.11, 10.68], [-8.62, 5.39, 11.03], [0.0, 4.82, 11.17], [-8.63, 0.28, 11.6], [-11.5, 7.56, 11.76], [-8.62, 3.01, 12.1], [-8.63, 1.48, 12.82], [-7.23, 5.93, 13.52], [-10.03, 5.93, 13.52], [0.0, 3.61, 13.66], [-10.03, 1.3, 13.8], [-7.23, 1.3, 13.8], [-8.63, 5.74, 14.5], [-8.63, 4.2, 15.22], [-5.75, 7.49, 15.51], [-8.63, 6.95, 15.71], [0.0, 2.38, 16.12], [-8.63, 1.84, 16.32], [-11.5, 5.14, 16.61], [0.0, 3.59, 17.34], [-10.1, 0.2, 18.03], [-7.15, 0.2, 18.03], [-8.63, 5.72, 18.17], [-7.15, 3.41, 18.31], [-10.1, 3.41, 18.31], [0.0, 0.02, 19.01], [-5.72, 6.28, 19.64], [-8.61, 1.65, 20.05], [-11.44, 1.17, 20.3], [-8.7, 4.28, 20.66], [-0.08, 3.98, 20.72], [-8.56, 7.03, 20.87], [-8.65, 5.59, 21.77], [-7.63, 1.6, 23.24], [-10.39, 1.25, 24.65], [-0.24, 7.72, 22.81], [-10.12, 5.54, 22.64], [-7.2, 5.39, 22.65], [-8.68, 1.86, 24.62], [-8.04, 6.83, 25.79], [-5.87, 3.75, 24.21], [-8.76, 3.6, 24.88], [-10.6, 4.83, 37.79], [-2.0, 4.78, 37.79], [-3.89, 2.21, 37.64], [-1.04, 2.18, 37.63], [-2.96, 3.49, 35.59], [-1.98, 0.9, 35.59], [-0.08, 3.5, 35.63], [-1.03, 6.11, 35.63], [-10.62, 4.81, 33.42], [-1.99, 4.81, 33.42], [-3.92, 2.2, 33.42], [-1.03, 2.2, 33.42], [-2.96, 3.5, 31.25], [-1.98, 0.92, 31.23], [-0.09, 3.5, 31.29], [-1.0, 6.13, 31.28], [-10.59, 4.86, 29.14], [-1.97, 4.79, 29.09], [-3.91, 2.2, 29.06], [-1.06, 2.17, 29.07], [-2.88, 3.59, 26.69], [-2.17, 0.72, 26.52], [-11.48, 3.61, 27.25], [-1.05, 6.11, 27.07], [-2.93, 7.44, 37.79], [-5.83, 7.39, 37.79], [-7.73, 4.82, 37.64], [-4.87, 4.79, 37.63], [-6.79, 6.11, 35.59], [-5.82, 3.51, 35.59], [-3.91, 6.11, 35.63], [-4.86, 0.89, 35.63], [-2.95, 7.42, 33.42], [-5.82, 7.42, 33.42], [-7.75, 4.81, 33.42], [-4.86, 4.81, 33.42], [-6.8, 6.11, 31.24], [-5.82, 3.53, 31.26], [-3.91, 6.1, 31.29], [-4.85, 0.91, 31.28], [-2.92, 7.45, 29.09], [-5.81, 7.42, 29.13], [-7.73, 4.84, 29.07], [-4.81, 4.85, 29.11], [-6.64, 6.14, 26.83], [-5.91, 3.37, 27.24], [-3.85, 6.16, 27.07], [-4.95, 0.76, 27.11], [-6.77, 2.22, 37.79], [-9.67, 2.17, 37.79], [-0.06, 7.43, 37.64], [-8.7, 7.4, 37.63], [-10.63, 0.88, 35.59], [-9.65, 6.12, 35.59], [-7.74, 0.89, 35.63], [-8.69, 3.5, 35.63], [-6.79, 2.2, 33.42], [-9.66, 2.2, 33.42], [-0.08, 7.42, 33.42], [-8.69, 7.42, 33.42], [-10.65, 0.9, 31.24], [-9.63, 6.14, 31.26], [-7.78, 0.89, 31.27], [-8.7, 3.52, 31.26], [-6.83, 2.15, 29.15], [-9.68, 2.16, 29.03], [-0.09, 7.44, 29.04], [-8.73, 7.42, 29.08], [-10.65, 0.93, 26.57], [-9.53, 6.18, 26.81], [-7.78, 0.91, 26.88], [-8.68, 3.49, 26.94]], "largest_force_eV_per_A": 0.065}, "notes_on_the_results": {"warnings": ["The joined cell has rearranged, moving an atom of O in Ba₃V₂O₈ by 2.4 Å, and another search could end elsewhere.", "The crystals have begun to react or mix, and the values include that. These atoms have lost at least half of their shortest bonds to their own crystal, and are bonded to the other: 1 O of Ba₃V₂O₈ (from V to Ti)."]}, "run_times": ["structure search with the learned potential PET-MAD and D3 (176 atoms): 597 s on 16 vCPUs (AMD EPYC).", "r²SCAN+rVV10 potentials and edges of a bulk crystal in our DFT code (13 atoms): 6 s on 16 vCPUs (AMD EPYC).", "HSE06 band edges of a bulk crystal in our DFT code (13 atoms): 21 s on 16 vCPUs (AMD EPYC).", "r²SCAN+rVV10 relaxation of a slab in our DFT code, 3 runs (72 to 176 atoms): 124 to 1,237 s each on 16 vCPUs (Intel Xeon).", "r²SCAN+rVV10 single point of a slab in our DFT code (176 atoms): 342 s on 60 vCPUs (AMD EPYC).", "r²SCAN+rVV10 single point of a slab in our DFT code, 2 runs (72 to 104 atoms): 168 to 359 s each on 16 vCPUs (Intel Xeon)."]}